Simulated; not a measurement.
{"material": "Pm-3m TiRe(110) on C2/m Al₂O₃(100)", "family": "metals on semiconductors and insulators", "design": {"substrate": "Al2O3 C2/m", "film": "TiRe", "fit": 1}, "method": "One abrupt interface between two stoichiometric slabs in vacuum, at 0 K, with the film strained to the substrate. Indices are on the axes of each space group's standard setting. Each crystal was relaxed beforehand in r²SCAN+rVV10 in VASP. The learned potential PET-MAD ranked its faces and endings, and with D3 chose the arrangement, and but for magnetic metals and some other magnets set the film's thinning and inner displacements and each slab's far face, which DFT holds as they are. r²SCAN+rVV10 in our DFT code (PAW, 480 eV, dipole correction) relaxed up to 6 Å on each side of the interface, and the same atoms of each slab alone, for up to three pairs of endings. The values are those of the pair with the highest work of separation less the cost of its two cuts, which is the potential's less what the bare slabs gain in DFT. Band edges are those of the unstrained bulk crystals in HSE06, plus any spin–orbit shift from r²SCAN in VASP, lined up by the atoms' potentials in each slab's middle, and followed to the interface along any field there.", "check_against_measurements": {"summary": "The barriers were compared with published measurements on 249 pairs, whatever face was measured and with a pair's two barriers related by its measured gap, and were 0.45 eV off for electrons and 0.53 for holes (root mean square), with the largest misses on wide gaps. Their differences between two substrates under one metal beat predicting none, though for electrons only narrowly without the gaps of over 5 eV, but those between two metals on one substrate didn't: they were 0.44 eV off against 0.38, though 70% of those measured at 0.2 eV or more had the right sign. The works were compared with those of 62 pairs, mostly from liquid drops on ceramics or glass and then raised by 28% (the median by which the solid metals' calculated surface energies exceed their liquids' measured surface tensions), and were 0.76 J/m² too high on average, most of all on nitrides, SiC and diamond, and their differences were worse than predicting none (1.04 against 0.54 J/m²). The dipole is unchecked. Where two metals' barriers were calculated to differ by 0.65 eV or more, the measured difference was typically a third of that, so a ranking of metals is the calculation's, and may not hold in real contacts. The 25 electron barriers that were calculated at 0.6 eV or less, with 1.5 eV or more for holes, were 0.5 eV too low on average. About a fifth of the library was added after this comparison: most of its magnets, ordered alloys and semimetals, every crystal of over 24 atoms, and those with Pr, Nd or a noble gas. Eleven electron barriers with those metals, seven of them Cr's, were then 0.77 eV off, or 0.43 without Cr on BN, which was 2.2 eV too low. Three more were stopped unfinished.", "properties": {"electron barrier": {"bar": "missed, with an error in a change of substrate of 0.63 eV, against a bar of 0.40 and 1.31 for predicting no change", "least_change_taken_as_resolved": "0.65 eV"}, "hole barrier": {"bar": "missed, with an error in a change of substrate of 0.80 eV, against a bar of 0.40 and 1.71 for predicting no change", "least_change_taken_as_resolved": "0.8 eV"}}, "failed": {"a barrier's change between two metals on one substrate": "an error of 0.44 eV, against a bar of 0.40 and 0.38 for predicting no change", "work of separation": "an error in a change of 1.04 J/m², against a bar of 0.45 and 0.54 for predicting no change"}}, "known_limit": "Against measurements of liquid metals on crystals with a gap, this method's works of separation did worse than predicting no change. They are those of ideal, clean faces, and can be many times the measured ones, above all on diamond, SiC and nitrides. Our DFT code often warns that a k-mesh, which is shifted off Γ, lacks the crystal's symmetry. For 107 bulk crystals with that warning, the HSE06 gaps were within 0.1 eV of VASP's. Its effect on the slabs is untested.", "warnings": ["Nothing tests how far the two crystals would react in time, or whether this interface could be grown. Other faces, endings or oxygen contents can give very different values."], "substrate": {"formula": "Al2O3", "space_group": "C2/m", "lattice_lengths_A": [11.754, 2.903, 5.61], "face": "(100)", "cells_in_the_ending": 1, "outer_planes_before_relaxing": "AlO₂, Al at 0.9 Å, O₂ at 2.0 Å", "on_the_relaxed_bare_face": "each element's outermost atom lies at a depth of 0.0 Å for O and 0.3 Å for Al", "hse06_gap_eV": 6.64, "r2scan_rvv10_gap_without_spin_orbit_coupling_eV": 5.57, "spin_orbit_coupling_included": false, "bare_ionisation_energy_eV": 7.94, "bare_electron_affinity_eV": 1.3}, "film": {"formula": "TiRe", "space_group": "Pm-3m", "lattice_lengths_A": [3.097, 3.097, 3.097], "face": "(110)", "cells_in_the_ending": 1, "outer_planes_before_relaxing": "TiRe, TiRe at 2.2 Å", "on_the_relaxed_bare_face": "each element's outermost atom lies at a depth of 0.0 Å for Re and 0.0 Å for Ti", "note": "The lattice lengths are the unstrained crystal's, and the bare levels the strained film's.", "bare_work_function_eV": 4.8}, "fit": "6 cells of TiRe(110) on 5 of Al₂O₃(100), with [001] along [011], in 81.4 Å² and 272 atoms; the film is strained by +2.4% and −2.3% in the plane and +0.1% along its normal", "values": {"electron_barrier_eV": 2.07, "hole_barrier_eV": 4.57, "work_of_separation_J_per_m2": 1.0, "shortest_distance_across_A": 2.26, "interface_dipole_eV": 1.43}, "standard_errors": {}, "definitions": {"electron_barrier_eV": "The substrate's conduction edge less the Fermi level.", "hole_barrier_eV": "The Fermi level less the substrate's valence edge.", "work_of_separation_J_per_m2": "The energy to part the interface into two relaxed slabs, with the film still strained.", "shortest_distance_across_A": "The shortest distance between an atom of the substrate and one of the film.", "interface_dipole_eV": "How far joining raises the film's levels against the substrate's, from where a common vacuum level puts them."}, "search": ["the learned potential PET-MAD, with D3's dispersion, relaxed 32 placings, and has a work of separation of 1.48 J/m² for this one", "Al₂O₃ ends, before relaxing and in one cell of its face, in AlO₂, Al at 0.9 Å, O₂ at 2.0 Å", "TiRe ends, before relaxing and in one cell of its face, in TiRe, TiRe at 2.2 Å"], "other_endings": [], "bonding": "shortest distance across 2.26 Å (Ti–O, the film's atom first); contacts within 1.17 times their covalent radii and 0.7 Å of both atoms' shortest: Ti–O 4.9 per nm² at 2.26–2.59 Å, Re–O 4.9 per nm² at 2.38–2.44 Å, Re–Al 7.4 per nm² at 2.80–2.98 Å, Ti–Al 7.4 per nm² at 2.89–3.00 Å", "structure": {"cell_A": [[2.903, 5.61, 0.0], [-11.611, 5.61, 0.0], [0.0, 0.0, 48.0]], "symbols": "O O Al Al O O Al Al O O O O Al Al O O Al Al O O O O Al Al O O Al Al O O O O Al Al O O Al Al O O O O Al Al O O Al Al O O O O Al Al O O Al Al O O O O Al Al O O Al Al O O O O Al Al O O Al Al O O O O Al Al O O Al Al O O O O Al Al O O Al Al O O O O Al Al O O Al Al O O O O Al Al O O Al Al O O O O Al Al O O Al Al O O O O Al Al O O Al Al O O O O Al Al O O Al Al O O O O Al Al O O Al Al O O O O Al Al O O Al Al O O O O Al Al O O Al Al O O O O Al Al O O Al Al O O O O Al Al O O Al Al O O Ti Re Ti Re Ti Re Ti Re Ti Re Ti Re Ti Re Ti Re Ti Re Ti Re Ti Re Ti Re Ti Re Ti Re Ti Re Ti Re Ti Re Ti Re Ti Re Ti Re Ti Re Ti Re Ti Re Ti Re Ti Re Ti Re Ti Re Ti Re Ti Re Ti Re Ti Re Ti Re Ti Re Ti Re Ti Re Ti Re", "substrate_atoms": 200, "positions_from_the_learned_potential_A": [[-7.26, 6.75, 6.94], [-7.26, 9.92, 6.96], [-8.71, 11.14, 7.19], [-7.26, 8.33, 7.77], [-8.71, 8.31, 8.79], [-8.71, 11.17, 9.01], [-10.16, 5.52, 9.98], [-8.71, 8.41, 10.67], [-7.26, 9.57, 10.76], [-7.26, 7.06, 10.87], [-8.71, 8.25, 12.62], [-5.81, 5.72, 12.74], [-7.26, 6.89, 12.79], [-8.71, 9.77, 13.55], [-7.26, 9.72, 14.54], [-7.26, 7.02, 14.64], [-8.71, 6.97, 15.63], [-7.26, 9.84, 16.39], [-8.71, 11.02, 16.44], [-5.81, 8.49, 16.56], [-7.26, 9.67, 18.32], [-7.26, 7.14, 18.45], [-8.71, 8.32, 18.49], [-10.16, 5.59, 19.26], [-8.71, 11.15, 20.24], [-8.71, 8.44, 20.35], [-7.26, 8.39, 21.33], [-8.71, 5.66, 22.1], [-7.26, 6.84, 22.14], [-7.26, 9.92, 22.27], [-8.7, 11.09, 24.03], [-5.79, 8.57, 24.18], [-7.24, 9.75, 24.17], [-8.69, 7.02, 24.95], [-7.26, 7.01, 25.98], [-7.23, 9.88, 26.07], [-8.71, 4.23, 27.09], [-7.32, 7.13, 27.86], [-5.84, 8.29, 27.96], [-5.76, 5.74, 28.03], [-4.35, 6.75, 6.94], [-7.26, 4.31, 6.96], [-8.71, 5.53, 7.19], [-4.35, 8.33, 7.77], [-5.81, 8.31, 8.79], [-8.71, 5.56, 9.01], [-7.26, 5.52, 9.98], [-5.8, 8.41, 10.67], [-7.26, 3.97, 10.76], [-4.35, 7.06, 10.87], [-5.81, 8.25, 12.62], [-2.9, 5.72, 12.74], [-4.35, 6.89, 12.79], [-5.81, 9.77, 13.55], [-7.26, 4.11, 14.54], [-4.35, 7.02, 14.64], [-5.81, 6.97, 15.63], [-7.26, 4.23, 16.39], [-8.71, 5.41, 16.44], [-5.81, 2.88, 16.56], [-7.26, 4.06, 18.32], [-4.35, 7.14, 18.45], [-5.81, 8.32, 18.49], [-7.26, 5.59, 19.26], [-8.71, 5.54, 20.24], [-5.81, 8.44, 20.35], [-4.35, 8.39, 21.33], [-5.81, 5.66, 22.1], [-4.35, 6.84, 22.14], [-7.26, 4.31, 22.27], [-8.7, 5.49, 24.04], [-5.82, 2.96, 24.17], [-7.25, 4.14, 24.19], [-5.81, 7.01, 24.98], [-4.36, 6.95, 25.98], [-7.25, 4.24, 26.12], [-5.8, 4.2, 27.11], [-4.3, 6.91, 27.85], [-2.92, 8.17, 27.85], [-2.78, 5.62, 27.88], [-1.45, 6.75, 6.94], [-4.35, 4.31, 6.96], [-5.81, 5.53, 7.19], [-4.35, 2.72, 7.77], [-2.9, 8.31, 8.79], [-5.8, 5.56, 9.01], [-4.35, 5.52, 9.98], [-2.9, 8.41, 10.67], [-4.35, 3.97, 10.76], [-1.45, 7.06, 10.87], [-2.9, 8.25, 12.62], [-0.0, 5.72, 12.74], [-1.45, 6.89, 12.79], [-5.81, 4.16, 13.55], [-4.35, 4.11, 14.54], [-1.45, 7.02, 14.64], [-2.9, 6.97, 15.63], [-4.35, 4.23, 16.39], [-5.81, 5.41, 16.44], [-2.9, 2.88, 16.56], [-4.35, 4.06, 18.32], [-1.45, 7.14, 18.45], [-2.9, 8.32, 18.49], [-4.35, 5.59, 19.26], [-5.81, 5.54, 20.24], [-5.81, 2.83, 20.35], [-4.35, 2.78, 21.33], [-2.9, 5.66, 22.1], [-1.45, 6.84, 22.14], [-4.35, 4.31, 22.27], [-5.81, 5.49, 24.05], [-2.91, 2.96, 24.16], [-4.37, 4.13, 24.18], [-2.92, 7.0, 24.95], [-1.45, 6.95, 25.91], [-4.38, 4.21, 26.08], [-2.9, 4.11, 26.99], [-1.46, 6.94, 27.75], [-2.98, 2.58, 27.88], [0.03, 5.71, 27.89], [-10.16, 6.75, 6.94], [1.45, 4.31, 6.96], [0.0, 5.53, 7.19], [-10.16, 8.33, 7.77], [0.0, 2.7, 8.79], [0.0, 5.56, 9.01], [1.45, 5.52, 9.98], [0.0, 2.8, 10.67], [1.45, 3.97, 10.76], [-10.16, 7.06, 10.87], [0.0, 2.64, 12.62], [-8.71, 5.72, 12.74], [-10.16, 6.89, 12.79], [0.0, 4.16, 13.55], [1.45, 4.11, 14.54], [-10.16, 7.02, 14.64], [-0.0, 1.36, 15.63], [1.45, 4.23, 16.39], [-0.0, 5.41, 16.44], [-8.71, 8.49, 16.56], [1.45, 4.06, 18.32], [-10.16, 7.14, 18.45], [-0.0, 2.71, 18.49], [1.45, 5.59, 19.26], [-0.0, 5.54, 20.24], [-0.0, 2.83, 20.35], [-10.16, 8.39, 21.33], [0.0, 0.05, 22.1], [-10.16, 6.84, 22.14], [1.45, 4.31, 22.27], [0.0, 5.48, 24.02], [-8.69, 8.58, 24.16], [1.45, 4.13, 24.15], [-0.01, 1.41, 24.93], [-10.16, 7.01, 25.91], [1.44, 4.27, 26.02], [-8.71, 9.91, 26.98], [-10.15, 7.06, 27.76], [-8.82, 8.39, 27.84], [-8.68, 5.84, 27.89], [-1.45, 1.14, 6.94], [-1.45, 4.31, 6.96], [-2.9, 5.53, 7.19], [-1.45, 2.72, 7.77], [-2.9, 2.7, 8.79], [-2.9, 5.56, 9.01], [-1.45, 5.52, 9.98], [-2.9, 2.8, 10.67], [-1.45, 3.97, 10.76], [-1.45, 1.45, 10.87], [-2.9, 2.64, 12.62], [-0.0, 0.11, 12.74], [-1.45, 1.28, 12.79], [-2.9, 4.16, 13.55], [-1.45, 4.11, 14.54], [-1.45, 1.41, 14.64], [0.0, 6.97, 15.63], [-1.45, 4.23, 16.39], [-2.9, 5.41, 16.44], [-0.0, 2.88, 16.56], [-1.45, 4.06, 18.32], [-1.45, 1.53, 18.45], [-2.9, 2.71, 18.49], [-1.45, 5.59, 19.26], [-2.9, 5.54, 20.24], [-2.9, 2.83, 20.35], [-1.45, 2.78, 21.33], [-0.0, 5.66, 22.1], [-1.45, 1.23, 22.14], [-1.45, 4.31, 22.27], [-2.91, 5.47, 24.04], [0.0, 2.96, 24.13], [-1.45, 4.13, 24.15], [0.01, 7.0, 24.93], [-1.45, 1.37, 25.95], [-1.45, 4.19, 26.03], [0.0, 4.2, 27.0], [-1.45, 1.39, 27.87], [-0.02, 2.67, 27.87], [0.07, 0.2, 27.9], [-5.33, 3.23, 41.06], [-6.54, 5.56, 40.97], [-7.26, 4.16, 38.86], [-4.6, 4.63, 38.91], [-5.32, 3.22, 36.71], [-6.53, 5.56, 36.69], [-7.26, 4.16, 34.52], [-4.58, 4.64, 34.55], [-5.27, 3.27, 32.36], [-6.57, 5.57, 32.35], [-7.29, 4.15, 30.29], [-4.56, 4.72, 30.3], [-1.46, 1.36, 41.06], [-2.67, 3.69, 40.97], [-3.39, 2.29, 38.86], [-0.73, 2.76, 38.91], [-1.45, 1.35, 36.71], [-2.66, 3.69, 36.69], [-3.37, 2.3, 34.51], [-0.73, 2.76, 34.51], [-1.46, 1.36, 32.32], [-2.61, 3.74, 32.31], [-3.25, 2.45, 30.1], [-0.65, 2.82, 30.16], [-9.2, 5.1, 41.06], [-10.41, 7.43, 40.97], [-11.13, 6.03, 38.86], [-8.47, 6.5, 38.91], [-9.19, 5.09, 36.71], [-10.4, 7.43, 36.69], [-11.15, 6.02, 34.51], [-8.49, 6.49, 34.53], [-9.26, 5.06, 32.35], [-10.43, 7.4, 32.29], [-11.27, 5.9, 30.1], [-8.61, 6.33, 30.17], [-3.88, 6.03, 41.06], [-5.09, 8.37, 40.97], [-5.81, 6.97, 38.86], [-3.15, 7.43, 38.91], [-3.87, 6.03, 36.71], [-5.08, 8.36, 36.69], [-5.81, 6.96, 34.53], [-3.13, 7.44, 34.53], [-3.84, 6.07, 32.37], [-5.07, 8.36, 32.35], [-5.82, 6.94, 30.25], [-3.02, 7.62, 30.19], [-0.01, 4.16, 41.06], [-1.22, 6.5, 40.97], [-1.94, 5.1, 38.86], [0.72, 5.56, 38.91], [-0.0, 4.16, 36.71], [-1.21, 6.49, 36.69], [-1.92, 5.1, 34.51], [0.73, 5.56, 34.51], [-0.01, 4.17, 32.32], [-1.19, 6.54, 32.29], [-1.97, 5.26, 30.09], [0.64, 5.54, 30.16], [-7.75, 7.9, 41.06], [-8.96, 10.24, 40.97], [-9.68, 8.84, 38.86], [-7.02, 9.3, 38.91], [-7.74, 7.9, 36.71], [-8.95, 10.23, 36.69], [-9.7, 8.83, 34.51], [-7.04, 9.29, 34.54], [-7.79, 7.87, 32.36], [-9.01, 10.2, 32.3], [-9.66, 8.7, 30.11], [-7.06, 9.19, 30.28]], "relaxed_positions_A": [[-7.26, 6.75, 6.94], [-7.26, 9.92, 6.96], [-8.71, 11.14, 7.19], [-7.26, 8.33, 7.77], [-8.71, 8.31, 8.79], [-8.71, 11.17, 9.01], [-10.16, 5.52, 9.98], [-8.71, 8.41, 10.67], [-7.26, 9.57, 10.76], [-7.26, 7.06, 10.87], [-8.71, 8.25, 12.62], [-5.81, 5.72, 12.74], [-7.26, 6.89, 12.79], [-8.71, 9.77, 13.55], [-7.26, 9.72, 14.54], [-7.26, 7.02, 14.64], [-8.71, 6.97, 15.63], [-7.26, 9.84, 16.39], [-8.71, 11.02, 16.44], [-5.81, 8.49, 16.56], [-7.26, 9.67, 18.32], [-7.26, 7.14, 18.45], [-8.71, 8.32, 18.49], [-10.16, 5.59, 19.26], [-8.71, 11.15, 20.24], [-8.71, 8.44, 20.35], [-7.26, 8.39, 21.33], [-8.71, 5.66, 22.1], [-7.26, 6.84, 22.14], [-7.26, 9.92, 22.27], [-8.71, 11.1, 24.02], [-5.8, 8.56, 24.15], [-7.25, 9.74, 24.2], [-8.7, 7.02, 24.96], [-7.25, 7.0, 25.96], [-7.24, 9.87, 26.06], [-8.71, 4.22, 27.07], [-7.29, 7.08, 27.83], [-5.84, 8.27, 27.94], [-5.77, 5.74, 27.99], [-4.35, 6.75, 6.94], [-7.26, 4.31, 6.96], [-8.71, 5.53, 7.19], [-4.35, 8.33, 7.77], [-5.81, 8.31, 8.79], [-8.71, 5.56, 9.01], [-7.26, 5.52, 9.98], [-5.8, 8.41, 10.67], [-7.26, 3.97, 10.76], [-4.35, 7.06, 10.87], [-5.81, 8.25, 12.62], [-2.9, 5.72, 12.74], [-4.35, 6.89, 12.79], [-5.81, 9.77, 13.55], [-7.26, 4.11, 14.54], [-4.35, 7.02, 14.64], [-5.81, 6.97, 15.63], [-7.26, 4.23, 16.39], [-8.71, 5.41, 16.44], [-5.81, 2.88, 16.56], [-7.26, 4.06, 18.32], [-4.35, 7.14, 18.45], [-5.81, 8.32, 18.49], [-7.26, 5.59, 19.26], [-8.71, 5.54, 20.24], [-5.81, 8.44, 20.35], [-4.35, 8.39, 21.33], [-5.81, 5.66, 22.1], [-4.35, 6.84, 22.14], [-7.26, 4.31, 22.27], [-8.7, 5.49, 24.03], [-5.81, 2.95, 24.15], [-7.25, 4.13, 24.21], [-5.8, 7.01, 24.98], [-4.36, 6.96, 25.96], [-7.25, 4.23, 26.09], [-5.8, 4.2, 27.08], [-4.32, 6.94, 27.83], [-2.93, 8.21, 27.87], [-2.82, 5.68, 27.87], [-1.45, 6.75, 6.94], [-4.35, 4.31, 6.96], [-5.81, 5.53, 7.19], [-4.35, 2.72, 7.77], [-2.9, 8.31, 8.79], [-5.8, 5.56, 9.01], [-4.35, 5.52, 9.98], [-2.9, 8.41, 10.67], [-4.35, 3.97, 10.76], [-1.45, 7.06, 10.87], [-2.9, 8.25, 12.62], [0.0, 5.72, 12.74], [-1.45, 6.89, 12.79], [-5.81, 4.16, 13.55], [-4.35, 4.11, 14.54], [-1.45, 7.02, 14.64], [-2.9, 6.97, 15.63], [-4.35, 4.23, 16.39], [-5.81, 5.41, 16.44], [-2.9, 2.88, 16.56], [-4.35, 4.06, 18.32], [-1.45, 7.14, 18.45], [-2.9, 8.32, 18.49], [-4.35, 5.59, 19.26], [-5.81, 5.54, 20.24], [-5.81, 2.83, 20.35], [-4.35, 2.78, 21.33], [-2.9, 5.66, 22.1], [-1.45, 6.84, 22.14], [-4.35, 4.31, 22.27], [-5.81, 5.48, 24.03], [-2.91, 2.95, 24.13], [-4.36, 4.12, 24.2], [-2.91, 7.0, 24.97], [-1.44, 6.96, 25.92], [-4.37, 4.21, 26.06], [-2.9, 4.15, 27.02], [-1.46, 6.96, 27.78], [-2.96, 2.61, 27.9], [0.04, 5.73, 27.9], [-10.16, 6.75, 6.94], [1.45, 4.31, 6.96], [0.0, 5.53, 7.19], [-10.16, 8.33, 7.77], [0.0, 2.7, 8.79], [0.0, 5.56, 9.01], [1.45, 5.52, 9.98], [0.0, 2.8, 10.67], [1.45, 3.97, 10.76], [-10.16, 7.06, 10.87], [0.0, 2.64, 12.62], [-8.71, 5.72, 12.74], [-10.16, 6.89, 12.79], [0.0, 4.16, 13.55], [1.45, 4.11, 14.54], [-10.16, 7.02, 14.64], [0.0, 1.36, 15.63], [1.45, 4.23, 16.39], [0.0, 5.41, 16.44], [-8.71, 8.49, 16.56], [1.45, 4.06, 18.32], [-10.16, 7.14, 18.45], [0.0, 2.71, 18.49], [1.45, 5.59, 19.26], [0.0, 5.54, 20.24], [0.0, 2.83, 20.35], [-10.16, 8.39, 21.33], [0.0, 0.05, 22.1], [-10.16, 6.84, 22.14], [1.45, 4.31, 22.27], [0.0, 5.48, 24.02], [-8.7, 8.57, 24.14], [1.45, 4.13, 24.18], [-0.01, 1.41, 24.94], [-10.17, 7.0, 25.92], [1.45, 4.26, 26.03], [-8.71, 9.88, 27.02], [-10.15, 7.05, 27.78], [-8.79, 8.33, 27.83], [-8.68, 5.8, 27.9], [-1.45, 1.14, 6.94], [-1.45, 4.31, 6.96], [-2.9, 5.53, 7.19], [-1.45, 2.72, 7.77], [-2.9, 2.7, 8.79], [-2.9, 5.56, 9.01], [-1.45, 5.52, 9.98], [-2.9, 2.8, 10.67], [-1.45, 3.97, 10.76], [-1.45, 1.45, 10.87], [-2.9, 2.64, 12.62], [0.0, 0.11, 12.74], [-1.45, 1.28, 12.79], [-2.9, 4.16, 13.55], [-1.45, 4.11, 14.54], [-1.45, 1.41, 14.64], [0.0, 6.97, 15.63], [-1.45, 4.23, 16.39], [-2.9, 5.41, 16.44], [0.0, 2.88, 16.56], [-1.45, 4.06, 18.32], [-1.45, 1.53, 18.45], [-2.9, 2.71, 18.49], [-1.45, 5.59, 19.26], [-2.9, 5.54, 20.24], [-2.9, 2.83, 20.35], [-1.45, 2.78, 21.33], [0.0, 5.66, 22.1], [-1.45, 1.23, 22.14], [-1.45, 4.31, 22.27], [-2.91, 5.48, 24.03], [0.0, 2.95, 24.12], [-1.45, 4.12, 24.18], [0.01, 7.01, 24.95], [-1.45, 1.38, 25.94], [-1.45, 4.2, 26.04], [0.0, 4.21, 27.01], [-1.45, 1.39, 27.83], [-0.04, 2.67, 27.87], [0.06, 0.18, 27.92], [-5.34, 3.25, 41.16], [-6.55, 5.58, 41.06], [-7.27, 4.18, 38.96], [-4.61, 4.65, 39.01], [-5.33, 3.24, 36.8], [-6.54, 5.58, 36.79], [-7.26, 4.18, 34.62], [-4.59, 4.65, 34.62], [-5.27, 3.26, 32.44], [-6.55, 5.58, 32.45], [-7.28, 4.17, 30.44], [-4.54, 4.73, 30.35], [-1.47, 1.38, 41.16], [-2.68, 3.71, 41.06], [-3.4, 2.31, 38.96], [-0.74, 2.78, 39.01], [-1.46, 1.37, 36.8], [-2.67, 3.71, 36.79], [-3.38, 2.3, 34.6], [-0.73, 2.77, 34.6], [-1.45, 1.37, 32.39], [-2.62, 3.74, 32.39], [-3.23, 2.5, 30.18], [-0.66, 2.82, 30.19], [-9.21, 5.12, 41.16], [-10.42, 7.45, 41.06], [-11.14, 6.05, 38.96], [-8.48, 6.52, 39.01], [-9.2, 5.11, 36.8], [-10.41, 7.45, 36.79], [-11.15, 6.05, 34.6], [-8.49, 6.51, 34.61], [-9.26, 5.09, 32.44], [-10.44, 7.41, 32.38], [-11.28, 5.86, 30.17], [-8.59, 6.36, 30.23], [-3.89, 6.05, 41.16], [-5.1, 8.39, 41.06], [-5.82, 6.99, 38.96], [-3.16, 7.45, 39.01], [-3.88, 6.05, 36.8], [-5.09, 8.39, 36.79], [-5.81, 6.98, 34.62], [-3.14, 7.45, 34.61], [-3.83, 6.07, 32.44], [-5.08, 8.38, 32.45], [-5.82, 6.96, 30.35], [-3.03, 7.61, 30.23], [-0.02, 4.18, 41.16], [-1.23, 6.52, 41.06], [-1.95, 5.12, 38.96], [0.71, 5.58, 39.01], [-0.01, 4.18, 36.8], [-1.22, 6.52, 36.79], [-1.93, 5.11, 34.6], [0.72, 5.58, 34.6], [-0.0, 4.18, 32.4], [-1.18, 6.55, 32.38], [-1.92, 5.28, 30.22], [0.66, 5.55, 30.19], [-7.76, 7.92, 41.16], [-8.97, 10.26, 41.06], [-9.69, 8.86, 38.96], [-7.03, 9.32, 39.01], [-7.75, 7.92, 36.8], [-8.96, 10.26, 36.79], [-9.7, 8.85, 34.6], [-7.04, 9.31, 34.62], [-7.79, 7.89, 32.44], [-9.0, 10.23, 32.39], [-9.69, 8.7, 30.23], [-7.08, 9.22, 30.34]], "largest_force_eV_per_A": 0.067}, "run_times": ["structure search with the learned potential PET-MAD and D3 (272 atoms): 809 s on 16 vCPUs (Intel Xeon).", "r²SCAN+rVV10 potentials and edges of a bulk crystal in our DFT code (10 atoms): 5 s on 16 vCPUs (Intel Xeon).", "HSE06 band edges of a bulk crystal in our DFT code (10 atoms): 27 s on 16 vCPUs (Intel Xeon).", "r²SCAN+rVV10 relaxation of a slab in our DFT code, 3 runs (72 to 272 atoms): 115 to 1,082 s each on 16 vCPUs (Intel Xeon).", "r²SCAN+rVV10 single point of a slab in our DFT code (272 atoms): 392 s on 60 vCPUs (AMD EPYC).", "r²SCAN+rVV10 single point of a slab in our DFT code, 2 runs (72 to 200 atoms): 85 to 395 s each on 16 vCPUs (Intel Xeon)."]}